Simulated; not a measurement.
{"material": "P6/mmm LaCu₂(10-11) on Fm-3m CrN(100)", "family": "metals on semiconductors and insulators", "design": {"substrate": "CrN", "film": "LaCu2", "fit": 1}, "method": "One abrupt interface between two stoichiometric slabs in vacuum, at 0 K, with the film strained to the substrate. Indices are on the axes of each space group's standard setting. Each crystal was relaxed beforehand in r²SCAN+rVV10 in VASP. The learned potential PET-MAD ranked its faces and endings, and with D3 chose the arrangement, and but for magnetic metals and some other magnets set the film's thinning and inner displacements and each slab's far face, which DFT holds as they are. r²SCAN+rVV10 in our DFT code (PAW, 480 eV, dipole correction) relaxed up to 6 Å on each side of the interface, and the same atoms of each slab alone, for up to three pairs of endings. The values are those of the pair with the highest work of separation less the cost of its two cuts, which is the potential's less what the bare slabs gain in DFT. Band edges are those of the unstrained bulk crystals in HSE06, plus any spin–orbit shift from r²SCAN in VASP, lined up by the atoms' potentials in each slab's middle, and followed to the interface along any field there.", "check_against_measurements": {"summary": "The barriers were compared with published measurements on 249 pairs, whatever face was measured and with a pair's two barriers related by its measured gap, and were 0.45 eV off for electrons and 0.53 for holes (root mean square), with the largest misses on wide gaps. Their differences between two substrates under one metal beat predicting none, though for electrons only narrowly without the gaps of over 5 eV, but those between two metals on one substrate didn't: they were 0.44 eV off against 0.38, though 70% of those measured at 0.2 eV or more had the right sign. The works were compared with those of 62 pairs, mostly from liquid drops on ceramics or glass and then raised by 28% (the median by which the solid metals' calculated surface energies exceed their liquids' measured surface tensions), and were 0.76 J/m² too high on average, most of all on nitrides, SiC and diamond, and their differences were worse than predicting none (1.04 against 0.54 J/m²). The dipole is unchecked. Where two metals' barriers were calculated to differ by 0.65 eV or more, the measured difference was typically a third of that, so a ranking of metals is the calculation's, and may not hold in real contacts. The 25 electron barriers that were calculated at 0.6 eV or less, with 1.5 eV or more for holes, were 0.5 eV too low on average. About a fifth of the library was added after this comparison: most of its magnets, ordered alloys and semimetals, every crystal of over 24 atoms, and those with Pr, Nd or a noble gas. Eleven electron barriers with those metals, seven of them Cr's, were then 0.77 eV off, or 0.43 without Cr on BN, which was 2.2 eV too low. Three more were stopped unfinished.", "properties": {"electron barrier": {"bar": "missed, with an error in a change of substrate of 0.63 eV, against a bar of 0.40 and 1.31 for predicting no change", "least_change_taken_as_resolved": "0.65 eV"}, "hole barrier": {"bar": "missed, with an error in a change of substrate of 0.80 eV, against a bar of 0.40 and 1.71 for predicting no change", "least_change_taken_as_resolved": "0.8 eV"}}, "failed": {"a barrier's change between two metals on one substrate": "an error of 0.44 eV, against a bar of 0.40 and 0.38 for predicting no change", "work of separation": "an error in a change of 1.04 J/m², against a bar of 0.45 and 0.54 for predicting no change"}}, "known_limit": "Against measurements of liquid metals on crystals with a gap, this method's works of separation did worse than predicting no change. They are those of ideal, clean faces, and can be many times the measured ones, above all on diamond, SiC and nitrides. Our DFT code often warns that a k-mesh, which is shifted off Γ, lacks the crystal's symmetry. For 107 bulk crystals with that warning, the HSE06 gaps were within 0.1 eV of VASP's. Its effect on the slabs is untested.", "warnings": ["Real CrN has another antiferromagnetic order than this one.", "HSE06 can miss a magnet's gap by over 1 eV. It makes those of iron(III)'s and chromium(III)'s oxides too wide, and those of manganese(II)'s compounds too narrow.", "Nothing tests how far the two crystals would react in time, or whether this interface could be grown. Other faces, endings or oxygen contents can give very different values."], "substrate": {"formula": "CrN", "space_group": "Fm-3m", "lattice_lengths_A": [4.15, 4.15, 4.15], "face": "(100)", "cells_in_the_ending": 1, "outer_planes_before_relaxing": "Cr₂N₂, Cr₂N₂ at 2.1 Å", "on_the_relaxed_bare_face": "each element's outermost atom lies at a depth of 0.0 Å for N and 0.1 Å for Cr", "space_group_note": "The group is that without the spins. The cell was relaxed in a magnetic order of lower symmetry.", "hse06_gap_eV": 1.62, "r2scan_rvv10_gap_without_spin_orbit_coupling_eV": 0.29, "spin_orbit_coupling_included": false, "bare_ionisation_energy_eV": 4.91, "bare_electron_affinity_eV": 3.29}, "film": {"formula": "LaCu2", "space_group": "P6/mmm", "lattice_lengths_A": [4.283, 4.283, 3.848], "face": "(10-11)", "cells_in_the_ending": 1, "outer_planes_before_relaxing": "Cu, La at 0.4 Å, Cu at 0.9 Å, Cu at 2.7 Å", "on_the_relaxed_bare_face": "each element's outermost atom lies at a depth of 0.0 Å for Cu and 0.2 Å for La", "note": "The lattice lengths are the unstrained crystal's, and the bare levels the strained film's.", "bare_work_function_eV": 3.12}, "fit": "3 cells of LaCu₂(10-11) on 4 of CrN(100), with [11-2-3] along [01-1], in 68.8 Å² and 221 atoms; the film is strained by +4.3% and −3.9% in the plane and −0.2% along its normal", "values": {"electron_barrier_eV": 0.51, "hole_barrier_eV": 1.11, "work_of_separation_J_per_m2": 1.94, "shortest_distance_across_A": 1.98, "interface_dipole_eV": -0.67}, "standard_errors": {}, "definitions": {"electron_barrier_eV": "The substrate's conduction edge less the Fermi level.", "hole_barrier_eV": "The Fermi level less the substrate's valence edge.", "work_of_separation_J_per_m2": "The energy to part the interface into two relaxed slabs, with the film still strained.", "shortest_distance_across_A": "The shortest distance between an atom of the substrate and one of the film.", "interface_dipole_eV": "How far joining raises the film's levels against the substrate's, from where a common vacuum level puts them."}, "search": ["the learned potential PET-MAD, with D3's dispersion, relaxed 32 placings, and has a work of separation of 1.27 J/m² for this one", "CrN ends, before relaxing and in one cell of its face, in Cr₂N₂, Cr₂N₂ at 2.1 Å", "LaCu₂ ends, before relaxing and in one cell of its face, in Cu, La at 0.4 Å, Cu at 0.9 Å, Cu at 2.7 Å", "the potential has no spin, and was given Al in place of Cr", "in the search, magnetic CrN kept its bulk's structure throughout"], "other_endings": [], "bonding": "shortest distance across 1.98 Å (Cu–N, the film's atom first); contacts within 1.17 times their covalent radii and 0.7 Å of both atoms' shortest: Cu–N 4.4 per nm² at 1.98–2.06 Å, La–N 5.8 per nm² at 2.50–2.86 Å, Cu–Cr 7.3 per nm² at 2.53–3.02 Å, La–Cr 7.3 per nm² at 2.92–3.12 Å", "magnetism": ["bulk CrN is antiferromagnetic, with 2.8 µB on Cr, which came lowest from 3 collinear starts in VASP's r²SCAN before it was relaxed, by 23 meV for each magnetic atom; longer and non-collinear orders weren't tried, and the real crystal's may differ", "in our DFT code's spheres, which differ from VASP's, its magnetic atoms nearest the interface have 2.3 to 2.5 µB on Cr, against 2.3 µB on Cr at the bare face; inside the slab they have 2.3 to 2.4 µB on Cr", "CrN's cells are counted as magnetic ones, and its slab's moments needn't cancel", "with spins started as in the bulk, the joined cell has 0.0 µB, and its parts 0.0"], "moments_of_the_structures_atoms_bohr_magnetons": [2.42, -0.0, -2.42, 0.0, 2.35, 0.04, -2.35, -0.04, 2.37, -0.0, -2.37, 0.0, 2.36, -0.0, -2.36, 0.0, 2.36, 0.0, -2.36, -0.0, 2.36, 0.0, -2.36, -0.0, 2.37, 0.0, -2.37, 0.0, 2.35, -0.0, -2.36, 0.0, 2.33, -0.0, -2.35, 0.0, 2.32, -0.01, -2.33, -0.0, 2.4, 0.0, -2.34, -0.01, 2.42, -0.0, -2.42, 0.0, 2.35, 0.04, -2.35, -0.04, 2.37, -0.0, -2.37, 0.0, 2.36, -0.0, -2.36, 0.0, 2.36, 0.0, -2.36, -0.0, 2.36, 0.0, -2.36, -0.0, 2.37, 0.0, -2.37, -0.0, 2.36, -0.0, -2.37, -0.0, 2.35, -0.01, -2.34, 0.0, 2.34, -0.01, -2.34, 0.01, 2.46, 0.0, -2.41, -0.01, 2.42, -0.0, -2.42, 0.0, 2.35, 0.04, -2.35, -0.04, 2.37, -0.0, -2.37, 0.0, 2.36, -0.0, -2.36, 0.0, 2.36, 0.0, -2.36, -0.0, 2.36, 0.0, -2.36, -0.0, 2.37, 0.0, -2.37, -0.0, 2.35, 0.0, -2.34, -0.0, 2.33, 0.0, -2.32, 0.0, 2.31, 0.0, -2.32, 0.0, 2.44, -0.0, -2.44, 0.01, 2.42, -0.0, -2.42, 0.0, 2.35, 0.04, -2.35, -0.04, 2.37, -0.0, -2.37, 0.0, 2.36, -0.0, -2.36, 0.0, 2.36, 0.0, -2.36, -0.0, 2.36, 0.0, -2.36, -0.0, 2.37, 0.0, -2.37, 0.0, 2.35, 0.0, -2.35, 0.0, 2.34, -0.0, -2.35, 0.0, 2.3, -0.01, -2.32, 0.01, 2.27, 0.01, -2.29, 0.0, 0.0, -0.0, -0.0, -0.0, -0.0, -0.0, -0.0, 0.0, 0.0, -0.0, -0.0, -0.0, 0.01, -0.04, 0.01, 0.0, 0.0, 0.0, 0.0, 0.0, 0.0, -0.0, -0.01, -0.0, -0.0, 0.0, -0.0, 0.0, 0.01, -0.01, 0.0, 0.0, 0.0, 0.0, -0.0, 0.0, -0.0, 0.0, 0.0, 0.0, 0.01, 0.0, 0.0, 0.02, 0.01], "structure": {"cell_A": [[0.0, 5.765, 0.0], [-11.941, 0.0, 0.0], [0.0, 0.0, 48.0]], "symbols": "Cr N Cr N Cr N Cr N Cr N Cr N Cr N Cr N Cr N Cr N Cr N Cr N Cr N Cr N Cr N Cr N Cr N Cr N Cr N Cr N Cr N Cr N Cr N Cr N Cr N Cr N Cr N Cr N Cr N Cr N Cr N Cr N Cr N Cr N Cr N Cr N Cr N Cr N Cr N Cr N Cr N Cr N Cr N Cr N Cr N Cr N Cr N Cr N Cr N Cr N Cr N Cr N Cr N Cr N Cr N Cr N Cr N Cr N Cr N Cr N Cr N Cr N Cr N Cr N Cr N Cr N Cr N Cr N Cr N Cr N Cr N Cr N Cr N Cr N Cr N Cr N Cr N Cr N Cr N Cr N Cr N Cr N Cr N Cr N Cr N Cr N Cr N Cr N Cu La Cu Cu La Cu Cu La Cu Cu La Cu Cu La Cu Cu La Cu Cu La Cu Cu La Cu Cu La Cu Cu La Cu Cu La Cu Cu La Cu Cu La Cu Cu La Cu Cu La Cu", "substrate_atoms": 176, "positions_from_the_learned_potential_A": [[-5.97, 1.84, 7.08], [-7.46, 3.28, 7.08], [-5.97, 4.72, 7.08], [-7.46, 0.4, 7.08], [-7.46, 3.38, 9.15], [-5.97, 4.83, 9.15], [-7.46, 0.5, 9.15], [-5.97, 1.94, 9.15], [-5.97, 4.93, 11.22], [-7.46, 0.61, 11.22], [-5.97, 2.05, 11.22], [-7.46, 3.49, 11.22], [-7.46, 0.71, 13.3], [-5.97, 2.15, 13.3], [-7.46, 3.59, 13.3], [-5.97, 5.03, 13.3], [-5.97, 2.26, 15.37], [-7.46, 3.7, 15.37], [-5.97, 5.14, 15.37], [-7.46, 0.82, 15.37], [-7.46, 3.8, 17.44], [-5.97, 5.24, 17.44], [-7.46, 0.92, 17.44], [-5.97, 2.36, 17.44], [-5.97, 5.35, 19.51], [-7.46, 1.02, 19.51], [-5.97, 2.47, 19.51], [-7.46, 3.91, 19.51], [-7.46, 1.13, 21.58], [-5.97, 2.57, 21.58], [-7.46, 4.01, 21.58], [-5.97, 5.45, 21.58], [-5.97, 2.67, 23.66], [-7.46, 4.12, 23.66], [-5.97, 5.56, 23.66], [-7.46, 1.23, 23.66], [-7.46, 4.22, 25.73], [-5.97, 5.66, 25.73], [-7.46, 1.34, 25.73], [-5.97, 2.78, 25.73], [-8.96, -0.0, 27.8], [-7.46, 1.44, 27.8], [-8.96, 2.88, 27.8], [-7.46, 4.32, 27.8], [-2.99, 1.84, 7.08], [-4.48, 3.28, 7.08], [-2.99, 4.72, 7.08], [-4.48, 0.4, 7.08], [-4.48, 3.38, 9.15], [-2.99, 4.83, 9.15], [-4.48, 0.5, 9.15], [-2.99, 1.94, 9.15], [-2.99, 4.93, 11.22], [-4.48, 0.61, 11.22], [-2.99, 2.05, 11.22], [-4.48, 3.49, 11.22], [-4.48, 0.71, 13.3], [-2.99, 2.15, 13.3], [-4.48, 3.59, 13.3], [-2.99, 5.03, 13.3], [-2.99, 2.26, 15.37], [-4.48, 3.7, 15.37], [-2.99, 5.14, 15.37], [-4.48, 0.82, 15.37], [-4.48, 3.8, 17.44], [-2.99, 5.24, 17.44], [-4.48, 0.92, 17.44], [-2.99, 2.36, 17.44], [-2.99, 5.35, 19.51], [-4.48, 1.02, 19.51], [-2.99, 2.47, 19.51], [-4.48, 3.91, 19.51], [-4.48, 1.13, 21.58], [-2.99, 2.57, 21.58], [-4.48, 4.01, 21.58], [-2.99, 5.45, 21.58], [-2.99, 2.67, 23.66], [-4.48, 4.12, 23.66], [-2.99, 5.56, 23.66], [-4.48, 1.23, 23.66], [-4.48, 4.22, 25.73], [-2.99, 5.66, 25.73], [-4.48, 1.34, 25.73], [-2.99, 2.78, 25.73], [-5.97, -0.0, 27.8], [-4.48, 1.44, 27.8], [-5.97, 2.88, 27.8], [-4.48, 4.32, 27.8], [-0.0, 1.84, 7.08], [-1.49, 3.28, 7.08], [-0.0, 4.72, 7.08], [-1.49, 0.4, 7.08], [-1.49, 3.38, 9.15], [-0.0, 4.83, 9.15], [-1.49, 0.5, 9.15], [-0.0, 1.94, 9.15], [-0.0, 4.93, 11.22], [-1.49, 0.61, 11.22], [-0.0, 2.05, 11.22], [-1.49, 3.49, 11.22], [-1.49, 0.71, 13.3], [-0.0, 2.15, 13.3], [-1.49, 3.59, 13.3], [-0.0, 5.03, 13.3], [-0.0, 2.26, 15.37], [-1.49, 3.7, 15.37], [-0.0, 5.14, 15.37], [-1.49, 0.82, 15.37], [-1.49, 3.8, 17.44], [-0.0, 5.24, 17.44], [-1.49, 0.92, 17.44], [-0.0, 2.36, 17.44], [-0.0, 5.35, 19.51], [-1.49, 1.02, 19.51], [-0.0, 2.47, 19.51], [-1.49, 3.91, 19.51], [-1.49, 1.13, 21.58], [-0.0, 2.57, 21.58], [-1.49, 4.01, 21.58], [-0.0, 5.45, 21.58], [-0.0, 2.67, 23.66], [-1.49, 4.12, 23.66], [-0.0, 5.56, 23.66], [-1.49, 1.23, 23.66], [-1.49, 4.22, 25.73], [0.0, 5.66, 25.73], [-1.49, 1.34, 25.73], [-0.0, 2.78, 25.73], [-2.99, -0.0, 27.8], [-1.49, 1.44, 27.8], [-2.99, 2.88, 27.8], [-1.49, 4.32, 27.8], [-8.96, 1.84, 7.08], [-10.45, 3.28, 7.08], [-8.96, 4.72, 7.08], [-10.45, 0.4, 7.08], [-10.45, 3.38, 9.15], [-8.96, 4.83, 9.15], [-10.45, 0.5, 9.15], [-8.96, 1.94, 9.15], [-8.96, 4.93, 11.22], [-10.45, 0.61, 11.22], [-8.96, 2.05, 11.22], [-10.45, 3.49, 11.22], [-10.45, 0.71, 13.3], [-8.96, 2.15, 13.3], [-10.45, 3.59, 13.3], [-8.96, 5.03, 13.3], [-8.96, 2.26, 15.37], [-10.45, 3.7, 15.37], [-8.96, 5.14, 15.37], [-10.45, 0.82, 15.37], [-10.45, 3.8, 17.44], [-8.96, 5.24, 17.44], [-10.45, 0.92, 17.44], [-8.96, 2.36, 17.44], [-8.96, 5.35, 19.51], [-10.45, 1.02, 19.51], [-8.96, 2.47, 19.51], [-10.45, 3.91, 19.51], [-10.45, 1.13, 21.58], [-8.96, 2.57, 21.58], [-10.45, 4.01, 21.58], [-8.96, 5.45, 21.58], [-8.96, 2.67, 23.66], [-10.45, 4.12, 23.66], [-8.96, 5.56, 23.66], [-10.45, 1.23, 23.66], [-10.45, 4.22, 25.73], [-8.96, 5.66, 25.73], [-10.45, 1.34, 25.73], [-8.96, 2.78, 25.73], [0.0, 0.0, 27.8], [-10.45, 1.44, 27.8], [-11.94, 2.88, 27.8], [-10.45, 4.32, 27.8], [-10.64, 4.25, 40.79], [-11.82, 1.41, 40.92], [-1.09, 4.18, 40.25], [-1.89, 0.44, 38.91], [-11.04, 5.08, 38.09], [-0.23, 2.14, 37.96], [-0.86, 3.6, 36.01], [-9.98, 2.53, 35.58], [-11.14, 5.3, 35.15], [-11.83, 1.28, 33.48], [-0.91, 4.03, 32.89], [-10.11, 2.85, 32.09], [-10.72, 4.31, 30.0], [-7.7, 3.72, 30.48], [-1.31, 4.22, 29.79], [-2.68, 2.32, 40.79], [-3.86, 5.25, 40.92], [-5.07, 2.25, 40.25], [-5.87, 4.29, 38.91], [-3.07, 3.16, 38.09], [-4.21, 0.22, 37.96], [-4.84, 1.67, 36.01], [-2.02, 0.61, 35.58], [-3.18, 3.38, 35.15], [-3.89, 5.06, 33.52], [-5.1, 2.08, 32.99], [-2.3, 1.03, 32.7], [-2.85, 2.57, 30.91], [-0.34, 1.34, 30.54], [-4.91, 2.01, 29.84], [-6.66, 0.4, 40.79], [-7.84, 3.33, 40.92], [-9.05, 0.33, 40.25], [-9.85, 2.36, 38.91], [-7.05, 1.24, 38.09], [-8.2, 4.06, 37.96], [-8.82, 5.52, 36.01], [-6.0, 4.45, 35.58], [-7.16, 1.46, 35.15], [-7.93, 3.15, 33.43], [-9.11, 0.16, 32.93], [-6.27, 5.0, 32.7], [-6.87, 0.79, 30.73], [-4.13, 5.04, 30.61], [-9.34, 1.11, 30.11]], "relaxed_positions_A": [[-5.97, 1.84, 7.08], [-7.46, 3.28, 7.08], [-5.97, 4.72, 7.08], [-7.46, 0.4, 7.08], [-7.46, 3.38, 9.15], [-5.97, 4.83, 9.15], [-7.46, 0.5, 9.15], [-5.97, 1.94, 9.15], [-5.97, 4.93, 11.22], [-7.46, 0.61, 11.22], [-5.97, 2.05, 11.22], [-7.46, 3.49, 11.22], [-7.46, 0.71, 13.3], [-5.97, 2.15, 13.3], [-7.46, 3.59, 13.3], [-5.97, 5.03, 13.3], [-5.97, 2.26, 15.37], [-7.46, 3.7, 15.37], [-5.97, 5.14, 15.37], [-7.46, 0.82, 15.37], [-7.46, 3.8, 17.44], [-5.97, 5.24, 17.44], [-7.46, 0.92, 17.44], [-5.97, 2.36, 17.44], [-5.97, 5.35, 19.51], [-7.46, 1.02, 19.51], [-5.97, 2.47, 19.51], [-7.46, 3.91, 19.51], [-7.46, 1.13, 21.58], [-5.97, 2.57, 21.58], [-7.46, 4.01, 21.58], [-5.97, 5.45, 21.58], [-5.97, 2.68, 23.66], [-7.47, 4.12, 23.66], [-5.97, 5.56, 23.66], [-7.46, 1.23, 23.64], [-7.46, 4.22, 25.76], [-5.98, 5.66, 25.76], [-7.47, 1.33, 25.73], [-5.97, 2.79, 25.71], [-8.98, 0.03, 27.8], [-7.49, 1.48, 27.77], [-9.03, 2.81, 27.73], [-7.5, 4.32, 27.84], [-2.99, 1.84, 7.08], [-4.48, 3.28, 7.08], [-2.99, 4.72, 7.08], [-4.48, 0.4, 7.08], [-4.48, 3.38, 9.15], [-2.99, 4.83, 9.15], [-4.48, 0.5, 9.15], [-2.99, 1.94, 9.15], [-2.99, 4.93, 11.22], [-4.48, 0.61, 11.22], [-2.99, 2.05, 11.22], [-4.48, 3.49, 11.22], [-4.48, 0.71, 13.3], [-2.99, 2.15, 13.3], [-4.48, 3.59, 13.3], [-2.99, 5.03, 13.3], [-2.99, 2.26, 15.37], [-4.48, 3.7, 15.37], [-2.99, 5.14, 15.37], [-4.48, 0.82, 15.37], [-4.48, 3.8, 17.44], [-2.99, 5.24, 17.44], [-4.48, 0.92, 17.44], [-2.99, 2.36, 17.44], [-2.99, 5.35, 19.51], [-4.48, 1.02, 19.51], [-2.99, 2.47, 19.51], [-4.48, 3.91, 19.51], [-4.48, 1.13, 21.58], [-2.99, 2.57, 21.58], [-4.48, 4.01, 21.58], [-2.99, 5.45, 21.58], [-3.0, 2.67, 23.66], [-4.48, 4.12, 23.66], [-2.99, 5.57, 23.65], [-4.48, 1.23, 23.66], [-4.48, 4.23, 25.77], [-2.99, 5.67, 25.72], [-4.48, 1.34, 25.74], [-2.99, 2.78, 25.75], [-6.02, 0.07, 27.84], [-4.48, 1.47, 27.81], [-5.97, 2.92, 27.74], [-4.45, 4.38, 27.87], [0.0, 1.84, 7.08], [-1.49, 3.28, 7.08], [0.0, 4.72, 7.08], [-1.49, 0.4, 7.08], [-1.49, 3.38, 9.15], [0.0, 4.83, 9.15], [-1.49, 0.5, 9.15], [0.0, 1.94, 9.15], [0.0, 4.93, 11.22], [-1.49, 0.61, 11.22], [0.0, 2.05, 11.22], [-1.49, 3.49, 11.22], [-1.49, 0.71, 13.3], [0.0, 2.15, 13.3], [-1.49, 3.59, 13.3], [0.0, 5.03, 13.3], [0.0, 2.26, 15.37], [-1.49, 3.7, 15.37], [0.0, 5.14, 15.37], [-1.49, 0.82, 15.37], [-1.49, 3.8, 17.44], [0.0, 5.24, 17.44], [-1.49, 0.92, 17.44], [0.0, 2.36, 17.44], [0.0, 5.35, 19.51], [-1.49, 1.02, 19.51], [0.0, 2.47, 19.51], [-1.49, 3.91, 19.51], [-1.49, 1.13, 21.58], [0.0, 2.57, 21.58], [-1.49, 4.01, 21.58], [0.0, 5.45, 21.58], [-0.0, 2.68, 23.63], [-1.5, 4.11, 23.63], [-0.0, 5.56, 23.63], [-1.5, 1.23, 23.64], [-1.51, 4.21, 25.68], [0.0, 5.66, 25.68], [-1.49, 1.34, 25.72], [-0.0, 2.78, 25.68], [-2.93, 0.08, 27.75], [-1.41, 1.45, 27.79], [-2.96, 2.87, 27.85], [-1.51, 4.34, 27.72], [-8.96, 1.84, 7.08], [-10.45, 3.28, 7.08], [-8.96, 4.72, 7.08], [-10.45, 0.4, 7.08], [-10.45, 3.38, 9.15], [-8.96, 4.83, 9.15], [-10.45, 0.5, 9.15], [-8.96, 1.94, 9.15], [-8.96, 4.93, 11.22], [-10.45, 0.61, 11.22], [-8.96, 2.05, 11.22], [-10.45, 3.49, 11.22], [-10.45, 0.71, 13.3], [-8.96, 2.15, 13.3], [-10.45, 3.59, 13.3], [-8.96, 5.03, 13.3], [-8.96, 2.26, 15.37], [-10.45, 3.7, 15.37], [-8.96, 5.14, 15.37], [-10.45, 0.82, 15.37], [-10.45, 3.8, 17.44], [-8.96, 5.24, 17.44], [-10.45, 0.92, 17.44], [-8.96, 2.36, 17.44], [-8.96, 5.35, 19.51], [-10.45, 1.02, 19.51], [-8.96, 2.47, 19.51], [-10.45, 3.91, 19.51], [-10.45, 1.13, 21.58], [-8.96, 2.57, 21.58], [-10.45, 4.01, 21.58], [-8.96, 5.45, 21.58], [-8.95, 2.67, 23.64], [-10.45, 4.11, 23.64], [-8.95, 5.56, 23.65], [-10.45, 1.23, 23.64], [-10.44, 4.22, 25.69], [-8.96, 5.66, 25.74], [-10.46, 1.32, 25.71], [-8.96, 2.77, 25.72], [0.01, -0.09, 27.68], [-10.52, 1.44, 27.8], [-11.94, 2.96, 27.67], [-10.44, 4.32, 27.79], [-10.67, 4.36, 40.75], [-11.85, 1.52, 40.88], [-1.12, 4.29, 40.21], [-1.92, 0.55, 38.87], [-11.06, 5.19, 38.05], [-0.26, 2.25, 37.92], [-0.89, 3.71, 35.98], [-10.01, 2.64, 35.54], [-11.17, 5.41, 35.11], [-11.81, 1.3, 33.33], [-0.92, 4.05, 32.76], [-10.07, 2.87, 32.0], [-10.65, 4.33, 29.84], [-7.66, 3.69, 30.25], [-1.27, 4.22, 29.69], [-2.71, 2.44, 40.75], [-3.89, 5.36, 40.88], [-5.1, 2.37, 40.21], [-5.9, 4.4, 38.87], [-3.1, 3.27, 38.05], [-4.24, 0.33, 37.92], [-4.87, 1.79, 35.98], [-2.05, 0.72, 35.54], [-3.21, 3.49, 35.11], [-3.85, 5.07, 33.4], [-5.03, 2.05, 32.91], [-2.22, 1.0, 32.56], [-2.75, 2.45, 30.7], [-0.15, 1.37, 30.19], [-4.85, 1.88, 29.75], [-6.69, 0.52, 40.75], [-7.87, 3.44, 40.88], [-9.08, 0.44, 40.21], [-9.88, 2.48, 38.87], [-7.08, 1.35, 38.05], [-8.22, 4.18, 37.92], [-8.85, 5.63, 35.98], [-6.03, 4.56, 35.54], [-7.19, 1.57, 35.11], [-7.9, 3.13, 33.32], [-9.09, 0.13, 32.88], [-6.23, 4.93, 32.62], [-6.77, 0.73, 30.68], [-4.15, 4.88, 30.37], [-9.18, 1.02, 30.16]], "largest_force_eV_per_A": 0.029}, "run_times": ["structure search with the learned potential PET-MAD and D3 (221 atoms): 309 s on 16 vCPUs (AMD EPYC).", "r²SCAN+rVV10 potentials and edges of a bulk crystal in our DFT code (4 atoms): 5 s on 16 vCPUs (AMD EPYC).", "HSE06 band edges of a bulk crystal in our DFT code (4 atoms): 26 s on 16 vCPUs (Intel Xeon).", "r²SCAN+rVV10 relaxation of a slab in our DFT code, 2 runs (221 atoms): 1,292 to 4,180 s each on 60 vCPUs (Intel Xeon).", "r²SCAN+rVV10 single point of a slab in our DFT code, 2 runs (176 to 221 atoms): 166 to 630 s each on 60 vCPUs (Intel Xeon).", "r²SCAN+rVV10 relaxation of a slab in our DFT code, 2 runs (45 to 176 atoms): 144 to 876 s each on 16 vCPUs (AMD EPYC, Intel Xeon).", "r²SCAN+rVV10 single point of a slab in our DFT code (45 atoms): 41 s on 16 vCPUs (Intel Xeon)."]}